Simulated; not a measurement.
{"series": "added F (2/3 for each (1×1) cell), on bare (10-10) faces of the class: nitride", "what_changes": "the material, and with it the slab's cell and thickness", "about": "These values are gathered from the members' own records, and the series may have further members that aren't given here. A pair of members is compared in the methods that have both. The methods disagree on it if two put it in opposite orders, each by more than any stated margin, and it's otherwise too close to tell if one is within that margin. Signs are counted likewise. A percentage is null where the mean size is within the margin. Agreement between methods doesn't show that they're right.", "quantities": [{"quantity": "the mean energy of 1/2 F₂(g) → F(surface), in eV", "methods_and_checks": ["r²SCAN+rVV10, on the lowest structures that a search on learned potentials and DFT's relaxations found. A mean or a change counts from the starting surface. RPBE, rev-vdW-DF2 and HSE06 are single points on the r²SCAN+rVV10 structures and lattice, and of those only rev-vdW-DF2 has dispersion. The cell keeps the untreated lattice, so a modified layer can be strained. Energies have no zero-point, thermal or spin–orbit terms, and none is a barrier. These values haven't been checked against measurements."], "members": [{"member": "bare AlN(10-10), at 4.3 per nm²", "note": "Back bonds broken in the cell: 4. Added atoms that lie beneath a neighbour: 0. New bonds among the surface's own atoms: 3 Al–N and 1 N–N.", "r²SCAN+rVV10": -4.37, "RPBE": -3.92, "rev-vdW-DF2": -4.1, "HSE06": -4.22}, {"member": "bare GaN(10-10), at 4.1 per nm²", "note": "Back bonds broken in the cell: 6. Added atoms that lie beneath a neighbour: 0. New bonds among the surface's own atoms: 1 Ga–N and 1 N–N. At least one group is held only by a long bond or hydrogen bond, which the counts of bonds, here and in the removals, can leave out. DFT also reached a lower structure, which doesn't count, as N₂ had come off it. The lowest that doesn't count lies 0.44 eV a cell below this one (3% of the first reaction's size). Formed, and still on the surface: 1 N₂.", "r²SCAN+rVV10": -3.4, "RPBE": -3.14, "rev-vdW-DF2": -3.26, "HSE06": -3.28}], "agreement": {"margin": 0.03, "all methods": {"on_each_member's_sign": {"agree": 2, "disagree": 0}, "on_each_pair's_order": {"agree": 1, "disagree": 0}}, "RPBE against r²SCAN+rVV10": {"on_each_member's_sign": {"agree": 2, "disagree": 0}, "on_each_pair's_order": {"agree": 1, "disagree": 0}, "mean_difference": 0.355, "mean_absolute_difference_as_percent_of_the_mean_size": 9.1, "mean_absolute_difference_in_changes_between_members_as_percent_of_their_mean_size": 19.6}, "rev-vdW-DF2 against r²SCAN+rVV10": {"on_each_member's_sign": {"agree": 2, "disagree": 0}, "on_each_pair's_order": {"agree": 1, "disagree": 0}, "mean_difference": 0.205, "mean_absolute_difference_as_percent_of_the_mean_size": 5.3, "mean_absolute_difference_in_changes_between_members_as_percent_of_their_mean_size": 13.4}, "HSE06 against r²SCAN+rVV10": {"on_each_member's_sign": {"agree": 2, "disagree": 0}, "on_each_pair's_order": {"agree": 1, "disagree": 0}, "mean_difference": 0.135, "mean_absolute_difference_as_percent_of_the_mean_size": 3.5, "mean_absolute_difference_in_changes_between_members_as_percent_of_their_mean_size": 3.1}}}, {"quantity": "the rise of the vacuum level over the slab's inside, in eV", "methods_and_checks": ["r²SCAN+rVV10, on the lowest structures that a search on learned potentials and DFT's relaxations found. A mean or a change counts from the starting surface. RPBE, rev-vdW-DF2 and HSE06 are single points on the r²SCAN+rVV10 structures and lattice, and of those only rev-vdW-DF2 has dispersion. The cell keeps the untreated lattice, so a modified layer can be strained. Energies have no zero-point, thermal or spin–orbit terms, and none is a barrier. These values haven't been checked against measurements. A rebuilt layer's shift of levels depends on the structure that its search ended in, which all the methods share. In 76 such layers a second search moved it by a mean 22% (0.24 eV) in r²SCAN+rVV10, and by up to 2 eV, with a change of sign. It moved 78 plain overlayers' shifts by a mean 4%, and seven of those by 0.05 to 0.5 eV."], "members": [{"member": "bare AlN(10-10), at 4.3 per nm²", "r²SCAN+rVV10": 1.92, "RPBE": 1.91, "rev-vdW-DF2": 1.85, "HSE06": 2.04}, {"member": "bare GaN(10-10), at 4.1 per nm²", "r²SCAN+rVV10": 0.92, "RPBE": 0.89, "rev-vdW-DF2": 0.8, "HSE06": 1.05}], "agreement": {"margin": 0.03, "all methods": {"on_each_member's_sign": {"agree": 2, "disagree": 0}, "on_each_pair's_order": {"agree": 1, "disagree": 0}}, "RPBE against r²SCAN+rVV10": {"on_each_member's_sign": {"agree": 2, "disagree": 0}, "on_each_pair's_order": {"agree": 1, "disagree": 0}, "mean_difference": -0.02, "mean_absolute_difference_as_percent_of_the_mean_size": 1.4, "mean_absolute_difference_in_changes_between_members_as_percent_of_their_mean_size": 2.0}, "rev-vdW-DF2 against r²SCAN+rVV10": {"on_each_member's_sign": {"agree": 2, "disagree": 0}, "on_each_pair's_order": {"agree": 1, "disagree": 0}, "mean_difference": -0.095, "mean_absolute_difference_as_percent_of_the_mean_size": 6.7, "mean_absolute_difference_in_changes_between_members_as_percent_of_their_mean_size": 5.0}, "HSE06 against r²SCAN+rVV10": {"on_each_member's_sign": {"agree": 2, "disagree": 0}, "on_each_pair's_order": {"agree": 1, "disagree": 0}, "mean_difference": 0.125, "mean_absolute_difference_as_percent_of_the_mean_size": 8.8, "mean_absolute_difference_in_changes_between_members_as_percent_of_their_mean_size": 1.0}}}]}